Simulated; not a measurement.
{"formula": "EuUO2(SeO3)2", "space_group": "P-1", "property": "a calculation that gave no result", "of": {"calculation": "relaxation and ground state"}, "method": {"name": "r²SCAN", "program": "dft"}, "structure": {"left_out_as_possibly_compressed": true, "relaxed_in": null, "starting_structure": "a guess, made by putting other elements into another crystal's structure, and relaxing or resizing it with learned potentials"}, "notes_on_the_results": {"notes": ["It was stopped before it finished."]}, "run_times": {"relaxation_and_ground_state": ["The learned potential PET-OMat, first guess at the structure, which DFT may not use (24 atoms): 13 s on 4 vCPUs (AMD EPYC).", "r²SCAN single point, 35 runs: from 24 s (24 atoms, 24 k-points, spin-polarised) to 94 s (24 atoms, 64 k-points, spin-polarised, light settings) on 16 vCPUs (Intel Xeon), summing to 31 min.", "r²SCAN relaxation, with its SCF unconverged, 5 runs (spin-polarised): from 4.7 min (24 atoms, 120 k-points) to 89 min (48 atoms, 144 k-points) on 16 vCPUs (Intel Xeon), summing to 3.5 h.", "r²SCAN relaxation, 2 runs (24 atoms, spin-polarised): 96 min (120 k-points, 9 steps) and 3.0 h (288 k-points, 6 steps) on 32 vCPUs (Intel Xeon).", "r²SCAN relaxation, 3 runs (spin-polarised): from 85 min (48 atoms, 144 k-points, 9 steps) to 88 min (24 atoms, 288 k-points, 10 steps) on 16 vCPUs (Intel Xeon), summing to 4.3 h.", "r²SCAN single point, with its SCF unconverged, 5 runs (spin-polarised): from 20 min (24 atoms, 288 k-points) to 54 min (48 atoms, 144 k-points) on 16 vCPUs (Intel Xeon), summing to 2.9 h.", "r²SCAN single point (24 atoms, 64 k-points, spin-polarised, light settings): 3.0 min on 16 vCPUs (Intel Xeon).", "r²SCAN single point, 5 runs (spin-polarised): from 41 min (24 atoms, 252 k-points) to 3.5 h (48 atoms, 144 k-points) on 32 vCPUs (Intel Xeon), summing to 8.0 h.", "r²SCAN relaxation, out of memory, 2 runs (48 atoms, 144 k-points, spin-polarised): 7 s each on 32 vCPUs (Intel Xeon).", "Together these used 587 vCPU-hours."]}}